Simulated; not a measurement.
{"material": "R-3m Ge₄As₂Te₇(0001) on Fd-3m MgSc₂S₄(110)", "family": "junctions of semiconductors and insulators", "design": {"substrate": "MgSc2S4", "film": "Ge4As2Te7", "fit": 1}, "method": "One abrupt interface between two stoichiometric slabs in vacuum, at 0 K, with the film strained to the substrate. Indices are on the axes of each space group's standard setting. Each crystal was relaxed beforehand in r²SCAN+rVV10 in VASP. The learned potential PET-MAD ranked its faces and endings, and with D3 chose the arrangement, and but for magnetic metals and some other magnets set the film's thinning and inner displacements and each slab's far face, which DFT holds as they are. r²SCAN+rVV10 in our DFT code (PAW, 480 eV, dipole correction) relaxed up to 6 Å on each side of the interface, and the same atoms of each slab alone, for up to three pairs of endings. The values are those of the pair with the highest work of separation less the cost of its two cuts, which is the potential's less what the bare slabs gain in DFT. Band edges are those of the unstrained bulk crystals in HSE06, plus any spin–orbit shift, lined up by the atoms' potentials in each slab's middle, and followed to the interface along any field there. The spin–orbit shifts of Ge₄As₂Te₇ are HSE06's own, on that build. They're how far the whole zone's edges move, against the mean potential, when the coupling is turned on.", "check_against_measurements": {"summary": "The valence offsets were compared with published measurements on 103 pairs, whatever face was measured, and the conduction offsets on 40, many of them derived from measured gaps. They were 0.91 and 0.93 eV off (root mean square). Half of the valence offsets were within 0.38 eV, but 19 missed by over 1 eV, and the worst by 3.9 eV. Sorted afterwards, those with a face that is said to be made neutral by a partly filled plane, or with a warning of a field, did no better than predicting no change, and those with a gap of over 6 eV were about 1.2 eV off. The work and the dipole are unchecked. About a fifth of the library was added after this comparison: most of its magnets, ordered alloys and semimetals, every crystal of over 24 atoms, and those with Pr, Nd or a noble gas.", "properties": {"valence offset": {"bar": "missed, with a mean error in a change of 0.92 eV, against a bar of 0.35 and 1.76 for predicting no change", "least_change_taken_as_resolved": "0.95 eV"}, "conduction offset": {"bar": "missed, with a mean error in a change of 0.70 eV, against a bar of 0.35 and 1.42 for predicting no change", "least_change_taken_as_resolved": "0.95 eV"}}}, "known_limit": "Our DFT code often warns that a k-mesh, which is shifted off Γ, lacks the crystal's symmetry. For 107 bulk crystals with that warning, the HSE06 gaps were within 0.1 eV of VASP's. Its effect on the slabs is untested.", "warnings": ["Nothing tests how far the two crystals would react in time, or whether this interface could be grown. Other faces, endings or oxygen contents can give very different values."], "caution": "Some of these results are doubtful; see the notes after them.", "substrate": {"formula": "MgSc2S4", "space_group": "Fd-3m", "lattice_lengths_A": [10.634, 10.634, 10.634], "face": "(110)", "cells_in_the_ending": 1, "outer_planes_before_relaxing": "ScS₂, Mg₂Sc₂S₄ at 2.0 Å (the cut goes through a plane of Sc₂S₄, and leaves it partly filled, with ScS₂)", "on_the_relaxed_bare_face": "each element's outermost atom lies at a depth of 0.0 Å for S, 0.4 Å for Sc and 1.6 Å for Mg", "hse06_gap_eV": 2.61, "r2scan_rvv10_gap_without_spin_orbit_coupling_eV": 1.96, "spin_orbit_coupling_included": false, "bare_ionisation_energy_eV": 6.32, "bare_electron_affinity_eV": 3.71}, "film": {"formula": "Ge4As2Te7", "space_group": "R-3m", "lattice_lengths_A": [4.142, 4.142, 70.963], "face": "(0001)", "cells_in_the_ending": 1, "outer_planes_before_relaxing": "Te, As at 1.5 Å", "on_the_relaxed_bare_face": "each element's outermost atom lies at a depth of 0.0 Å for Te, 1.5 Å for As and 4.9 Å for Ge", "note": "The lattice lengths are the unstrained crystal's, and the bare levels the strained film's.", "hse06_gap_eV": 0.12, "r2scan_rvv10_gap_without_spin_orbit_coupling_eV": 0.11, "spin_orbit_coupling_included": true, "bare_ionisation_energy_eV": 4.72, "bare_electron_affinity_eV": 4.6}, "fit": "10 cells of Ge₄As₂Te₇(0001) on 2 of MgSc₂S₄(110), with [10-10] along [1-10], in 159.9 Å² and 270 atoms; the film is strained by +4.8% and +2.7% in the plane and −3.0% along its normal", "values": {"valence_offset_eV": 1.44, "conduction_offset_eV": -1.05, "work_of_separation_J_per_m2": 0.33, "shortest_distance_across_A": 2.95, "interface_dipole_eV": -0.16, "alignment": "straddling (type I), with the lower conduction edge in Ge₄As₂Te₇ and the higher valence edge in Ge₄As₂Te₇"}, "standard_errors": {}, "definitions": {"valence_offset_eV": "The film's valence edge less the substrate's.", "conduction_offset_eV": "The film's conduction edge less the substrate's.", "work_of_separation_J_per_m2": "The energy to part the interface into two relaxed slabs, with the film still strained.", "shortest_distance_across_A": "The shortest distance between an atom of the substrate and one of the film.", "interface_dipole_eV": "How far joining raises the film's levels against the substrate's, from where a common vacuum level puts them."}, "search": ["the learned potential PET-MAD, with D3's dispersion, relaxed 32 placings, and has a work of separation of 0.34 J/m² for this one", "MgSc₂S₄ ends, before relaxing and in one cell of its face, in ScS₂, Mg₂Sc₂S₄ at 2.0 Å (the cut goes through a plane of Sc₂S₄, and leaves it partly filled, with ScS₂)", "Ge₄As₂Te₇ ends, before relaxing and in one cell of its face, in Te, As at 1.5 Å"], "other_endings": [], "bonding": "shortest distance across 2.95 Å (Te–Sc, the film's atom first); contacts within 1.17 times their covalent radii and 0.7 Å of both atoms' shortest: Te–Sc 1.9 per nm² at 2.95–3.58 Å", "structure": {"cell_A": [[7.52, 0.0, 0.0], [0.0, 21.268, 0.0], [0.0, 0.0, 56.0]], "symbols": "S Sc S Mg Mg Sc Sc S S S S S S Sc Sc S S Mg Mg Sc Sc S S S S S S Sc Sc S S Mg Mg Sc Sc S S S S S S Sc Sc S S Mg Mg Sc Sc S S S S S S Sc Sc S S Mg Mg Sc Sc S S S S S Sc S S Sc S Mg Mg Sc Sc S S S S S S Sc Sc S S Mg Mg Sc Sc S S S S S S Sc Sc S S Mg Mg Sc Sc S S S S S S Sc Sc S S Mg Mg Sc Sc S S S S S S Sc Sc S S Mg Mg Sc Sc S S S S S Sc S Te As Te Ge Te Ge Te Ge Te Ge Te As Te Te As Te Ge Te Ge Te Ge Te Ge Te As Te Te As Te Ge Te Ge Te Ge Te Ge Te As Te Te As Te Ge Te Ge Te Ge Te Ge Te As Te Te As Te Ge Te Ge Te Ge Te Ge Te As Te Te As Te Ge Te Ge Te Ge Te Ge Te As Te Te As Te Ge Te Ge Te Ge Te Ge Te As Te Te As Te Ge Te Ge Te Ge Te Ge Te As Te Te As Te Ge Te Ge Te Ge Te Ge Te As Te Te As Te Ge Te Ge Te Ge Te Ge Te As Te", "substrate_atoms": 140, "positions_from_the_learned_potential_A": [[3.78, 6.37, 7.43], [3.76, 4.11, 7.95], [3.76, 1.55, 7.77], [3.76, 7.93, 9.26], [7.52, 5.18, 9.83], [2.06, 1.17, 9.61], [5.46, 1.18, 9.61], [5.6, 3.83, 9.57], [5.71, 9.4, 9.51], [1.92, 3.83, 9.56], [1.8, 9.39, 9.51], [3.76, 1.48, 11.38], [0.0, 1.29, 11.16], [0.0, 9.35, 11.27], [3.76, 4.07, 11.46], [3.76, 6.58, 11.48], [7.52, 6.78, 11.52], [0.0, 2.66, 13.27], [3.76, 0.0, 13.27], [5.64, 6.65, 13.27], [1.88, 6.65, 13.27], [1.77, 9.23, 13.27], [1.99, 4.07, 13.27], [5.75, 9.23, 13.27], [5.53, 4.07, 13.27], [0.0, 6.72, 15.04], [3.76, 6.57, 15.04], [3.76, 3.99, 15.15], [0.0, 9.3, 15.15], [0.0, 1.25, 15.26], [3.76, 1.41, 15.26], [3.76, 7.98, 17.03], [0.0, 5.32, 17.03], [1.88, 1.33, 17.03], [5.64, 1.33, 17.03], [5.53, 3.91, 17.03], [5.75, 9.38, 17.03], [1.99, 3.91, 17.03], [1.77, 9.38, 17.03], [3.76, 1.41, 18.8], [0.0, 1.25, 18.8], [0.0, 9.3, 18.91], [3.76, 3.99, 18.91], [3.76, 6.57, 19.02], [0.0, 6.72, 19.02], [0.04, 2.62, 20.81], [3.8, 21.12, 20.65], [5.65, 6.69, 20.78], [1.87, 6.67, 20.78], [1.7, 9.21, 20.85], [2.02, 4.07, 20.75], [5.78, 9.23, 20.82], [5.59, 4.09, 20.74], [0.01, 6.7, 22.58], [3.76, 6.56, 22.53], [3.83, 4.03, 22.53], [7.48, 9.25, 22.87], [0.06, 1.18, 22.81], [3.98, 1.42, 22.53], [3.42, 7.99, 24.55], [0.34, 5.39, 24.6], [2.19, 1.02, 24.18], [5.59, 1.36, 24.41], [5.61, 4.04, 24.62], [5.55, 9.25, 24.55], [1.9, 3.56, 24.17], [1.61, 9.6, 24.77], [3.69, 1.51, 26.08], [3.49, 4.04, 25.97], [2.27, 6.25, 25.97], [3.78, 17.0, 7.43], [3.76, 14.74, 7.95], [3.76, 12.19, 7.77], [3.76, 18.56, 9.26], [7.52, 15.81, 9.83], [2.06, 11.8, 9.61], [5.46, 11.81, 9.61], [5.6, 14.46, 9.57], [5.71, 20.04, 9.51], [1.92, 14.46, 9.56], [1.8, 20.03, 9.51], [3.76, 12.11, 11.38], [0.0, 11.92, 11.16], [0.0, 19.98, 11.27], [3.76, 14.7, 11.46], [3.76, 17.22, 11.48], [7.52, 17.41, 11.52], [0.0, 13.29, 13.27], [3.76, 10.63, 13.27], [5.64, 17.28, 13.27], [1.88, 17.28, 13.27], [1.77, 19.86, 13.27], [1.99, 14.7, 13.27], [5.75, 19.86, 13.27], [5.53, 14.7, 13.27], [0.0, 17.36, 15.04], [3.76, 17.2, 15.04], [3.76, 14.62, 15.15], [0.0, 19.94, 15.15], [0.0, 11.89, 15.26], [3.76, 12.04, 15.26], [3.76, 18.61, 17.03], [0.0, 15.95, 17.03], [1.88, 11.96, 17.03], [5.64, 11.96, 17.03], [5.53, 14.54, 17.03], [5.75, 20.02, 17.03], [1.99, 14.54, 17.03], [1.77, 20.02, 17.03], [3.76, 12.04, 18.8], [0.0, 11.89, 18.8], [0.0, 19.94, 18.91], [3.76, 14.62, 18.91], [3.76, 17.2, 19.02], [0.0, 17.36, 19.02], [7.48, 13.25, 20.82], [3.72, 10.5, 20.68], [5.64, 17.28, 20.78], [1.87, 17.31, 20.78], [1.74, 19.85, 20.82], [1.93, 14.72, 20.75], [5.81, 19.82, 20.84], [5.49, 14.68, 20.77], [7.5, 17.31, 22.58], [3.76, 17.2, 22.53], [3.68, 14.67, 22.56], [0.02, 19.86, 22.85], [7.47, 11.85, 22.87], [3.54, 12.05, 22.59], [4.05, 18.65, 24.54], [7.15, 16.05, 24.62], [1.95, 12.0, 24.47], [5.35, 11.69, 24.25], [5.58, 14.25, 24.23], [5.88, 20.22, 24.72], [1.89, 14.68, 24.67], [1.92, 19.86, 24.57], [3.86, 12.2, 26.18], [3.99, 14.75, 26.06], [5.2, 16.95, 26.01], [2.08, 12.4, 48.57], [4.37, 16.48, 47.1], [3.34, 14.54, 45.28], [1.84, 16.57, 43.66], [4.6, 16.69, 41.9], [3.1, 14.46, 40.23], [2.12, 16.68, 38.51], [4.35, 16.6, 36.79], [3.35, 14.55, 35.13], [5.58, 14.49, 33.37], [4.55, 16.66, 31.71], [2.72, 14.47, 29.89], [5.82, 18.91, 28.31], [2.08, 8.14, 48.57], [4.37, 12.23, 47.1], [3.34, 10.29, 45.28], [1.84, 12.31, 43.66], [4.6, 12.44, 41.9], [3.1, 10.21, 40.23], [2.12, 12.43, 38.51], [4.35, 12.35, 36.79], [3.35, 10.3, 35.13], [5.58, 10.23, 33.37], [4.47, 12.42, 31.85], [2.79, 10.27, 29.96], [5.89, 14.52, 28.4], [5.84, 10.27, 48.57], [0.61, 14.36, 47.1], [7.1, 12.41, 45.28], [5.6, 14.44, 43.66], [0.84, 14.56, 41.9], [6.86, 12.34, 40.23], [5.88, 14.56, 38.51], [0.59, 14.48, 36.79], [7.11, 12.42, 35.13], [1.82, 12.36, 33.37], [0.74, 14.53, 31.77], [6.63, 12.31, 29.9], [1.98, 16.58, 28.32], [2.08, 3.89, 48.57], [4.37, 7.98, 47.1], [3.34, 6.03, 45.28], [1.84, 8.06, 43.66], [4.6, 8.18, 41.9], [3.1, 5.95, 40.23], [2.12, 8.18, 38.51], [4.35, 8.1, 36.79], [3.35, 6.04, 35.13], [5.58, 5.98, 33.37], [4.56, 8.17, 31.7], [2.95, 6.14, 29.89], [5.75, 10.25, 28.34], [5.84, 6.02, 48.57], [0.61, 10.1, 47.1], [7.1, 8.16, 45.28], [5.6, 10.19, 43.66], [0.84, 10.31, 41.9], [6.86, 8.08, 40.23], [5.88, 10.3, 38.51], [0.59, 10.22, 36.79], [7.11, 8.17, 35.13], [1.82, 8.11, 33.37], [0.73, 10.27, 31.78], [6.67, 8.18, 29.81], [1.6, 12.35, 28.53], [2.08, 20.9, 48.57], [4.37, 3.72, 47.1], [3.34, 1.78, 45.28], [1.84, 3.81, 43.66], [4.6, 3.93, 41.9], [3.1, 1.7, 40.23], [2.12, 3.92, 38.51], [4.35, 3.84, 36.79], [3.35, 1.79, 35.13], [5.58, 1.73, 33.37], [4.54, 3.9, 31.76], [2.92, 1.68, 29.94], [5.75, 6.0, 28.35], [5.84, 1.76, 48.57], [0.61, 5.85, 47.1], [7.1, 3.91, 45.28], [5.6, 5.93, 43.66], [0.84, 6.06, 41.9], [6.86, 3.83, 40.23], [5.88, 6.05, 38.51], [0.59, 5.97, 36.79], [7.11, 3.92, 35.13], [1.82, 3.85, 33.37], [0.84, 6.04, 31.74], [6.62, 3.9, 29.95], [2.04, 8.23, 28.34], [2.08, 16.65, 48.57], [4.37, 20.74, 47.1], [3.34, 18.79, 45.28], [1.84, 20.82, 43.66], [4.6, 20.94, 41.9], [3.1, 18.72, 40.23], [2.12, 20.94, 38.51], [4.35, 20.86, 36.79], [3.35, 18.8, 35.13], [5.58, 18.74, 33.37], [4.56, 20.88, 31.76], [2.92, 18.8, 29.81], [5.87, 1.76, 28.48], [5.84, 18.78, 48.57], [0.61, 1.6, 47.1], [7.1, 20.92, 45.28], [5.6, 1.68, 43.66], [0.84, 1.8, 41.9], [6.86, 20.84, 40.23], [5.88, 1.8, 38.51], [0.59, 1.72, 36.79], [7.11, 20.93, 35.13], [1.82, 20.87, 33.37], [0.82, 1.8, 31.78], [6.78, 20.88, 29.96], [2.03, 3.87, 28.54], [5.84, 14.52, 48.57], [0.61, 18.61, 47.1], [7.1, 16.67, 45.28], [5.6, 18.69, 43.66], [0.84, 18.82, 41.9], [6.86, 16.59, 40.23], [5.88, 18.81, 38.51], [0.59, 18.73, 36.79], [7.11, 16.68, 35.13], [1.82, 16.61, 33.37], [0.82, 18.77, 31.71], [6.59, 16.78, 29.85], [1.88, 20.9, 28.44]], "relaxed_positions_A": [[3.78, 6.37, 7.43], [3.76, 4.11, 7.95], [3.76, 1.55, 7.77], [3.76, 7.93, 9.26], [7.52, 5.18, 9.83], [2.06, 1.17, 9.61], [5.46, 1.18, 9.61], [5.6, 3.83, 9.57], [5.71, 9.4, 9.51], [1.92, 3.83, 9.56], [1.8, 9.39, 9.51], [3.76, 1.48, 11.38], [0.0, 1.29, 11.16], [0.0, 9.35, 11.27], [3.76, 4.07, 11.46], [3.76, 6.58, 11.48], [7.52, 6.78, 11.52], [0.0, 2.66, 13.27], [3.76, 0.0, 13.27], [5.64, 6.65, 13.27], [1.88, 6.65, 13.27], [1.77, 9.23, 13.27], [1.99, 4.07, 13.27], [5.75, 9.23, 13.27], [5.53, 4.07, 13.27], [0.0, 6.72, 15.04], [3.76, 6.57, 15.04], [3.76, 3.99, 15.15], [0.0, 9.3, 15.15], [0.0, 1.25, 15.26], [3.76, 1.41, 15.26], [3.76, 7.98, 17.03], [0.0, 5.32, 17.03], [1.88, 1.33, 17.03], [5.64, 1.33, 17.03], [5.53, 3.91, 17.03], [5.75, 9.38, 17.03], [1.99, 3.91, 17.03], [1.77, 9.38, 17.03], [3.76, 1.41, 18.8], [0.0, 1.25, 18.8], [0.0, 9.3, 18.91], [3.76, 3.99, 18.91], [3.76, 6.57, 19.02], [0.0, 6.72, 19.02], [0.04, 2.62, 20.82], [3.8, 21.11, 20.66], [5.65, 6.69, 20.79], [1.87, 6.67, 20.79], [1.7, 9.21, 20.85], [2.01, 4.06, 20.75], [5.78, 9.24, 20.81], [5.59, 4.1, 20.74], [0.01, 6.7, 22.58], [3.76, 6.56, 22.54], [3.83, 4.03, 22.53], [7.48, 9.26, 22.89], [0.05, 1.19, 22.81], [4.0, 1.42, 22.53], [3.42, 7.99, 24.56], [0.34, 5.4, 24.61], [2.2, 1.03, 24.18], [5.6, 1.37, 24.42], [5.61, 4.04, 24.62], [5.55, 9.25, 24.54], [1.89, 3.57, 24.16], [1.61, 9.6, 24.77], [3.69, 1.52, 26.08], [3.49, 4.05, 25.97], [2.27, 6.26, 25.97], [3.78, 17.0, 7.43], [3.76, 14.74, 7.95], [3.76, 12.19, 7.77], [3.76, 18.56, 9.26], [7.52, 15.81, 9.83], [2.06, 11.8, 9.61], [5.46, 11.81, 9.61], [5.6, 14.46, 9.57], [5.71, 20.04, 9.51], [1.92, 14.46, 9.56], [1.8, 20.03, 9.51], [3.76, 12.11, 11.38], [0.0, 11.92, 11.16], [0.0, 19.98, 11.27], [3.76, 14.7, 11.46], [3.76, 17.22, 11.48], [7.52, 17.41, 11.52], [0.0, 13.29, 13.27], [3.76, 10.63, 13.27], [5.64, 17.28, 13.27], [1.88, 17.28, 13.27], [1.77, 19.86, 13.27], [1.99, 14.7, 13.27], [5.75, 19.86, 13.27], [5.53, 14.7, 13.27], [0.0, 17.36, 15.04], [3.76, 17.2, 15.04], [3.76, 14.62, 15.15], [0.0, 19.94, 15.15], [0.0, 11.89, 15.26], [3.76, 12.04, 15.26], [3.76, 18.61, 17.03], [0.0, 15.95, 17.03], [1.88, 11.96, 17.03], [5.64, 11.96, 17.03], [5.53, 14.54, 17.03], [5.75, 20.02, 17.03], [1.99, 14.54, 17.03], [1.77, 20.02, 17.03], [3.76, 12.04, 18.8], [0.0, 11.89, 18.8], [0.0, 19.94, 18.91], [3.76, 14.62, 18.91], [3.76, 17.2, 19.02], [0.0, 17.36, 19.02], [7.48, 13.25, 20.83], [3.72, 10.5, 20.68], [5.65, 17.28, 20.79], [1.87, 17.31, 20.79], [1.74, 19.86, 20.81], [1.93, 14.72, 20.74], [5.81, 19.82, 20.84], [5.49, 14.68, 20.76], [7.5, 17.32, 22.58], [3.76, 17.2, 22.54], [3.68, 14.67, 22.56], [0.03, 19.87, 22.87], [7.48, 11.85, 22.86], [3.53, 12.05, 22.58], [4.05, 18.64, 24.55], [7.15, 16.06, 24.64], [1.95, 12.01, 24.48], [5.34, 11.7, 24.24], [5.59, 14.25, 24.21], [5.88, 20.23, 24.72], [1.89, 14.68, 24.67], [1.92, 19.88, 24.56], [3.88, 12.2, 26.16], [4.0, 14.74, 26.06], [5.21, 16.95, 26.01], [2.06, 12.38, 48.6], [4.34, 16.47, 47.13], [3.32, 14.53, 45.31], [1.82, 16.55, 43.69], [4.58, 16.68, 41.93], [3.08, 14.45, 40.25], [2.09, 16.67, 38.54], [4.33, 16.59, 36.82], [3.33, 14.54, 35.16], [5.55, 14.47, 33.4], [4.54, 16.66, 31.71], [2.72, 14.46, 29.97], [5.85, 18.87, 28.31], [2.06, 8.13, 48.6], [4.34, 12.22, 47.13], [3.32, 10.27, 45.31], [1.82, 12.3, 43.69], [4.58, 12.42, 41.93], [3.08, 10.19, 40.25], [2.09, 12.42, 38.54], [4.33, 12.34, 36.82], [3.33, 10.28, 35.16], [5.55, 10.22, 33.4], [4.47, 12.42, 31.85], [2.76, 10.25, 29.99], [5.93, 14.51, 28.39], [5.82, 10.26, 48.6], [0.58, 14.34, 47.13], [7.08, 12.4, 45.31], [5.58, 14.43, 43.69], [0.82, 14.55, 41.93], [6.84, 12.32, 40.25], [5.85, 14.54, 38.54], [0.57, 14.46, 36.82], [7.09, 12.41, 35.16], [1.79, 12.35, 33.4], [0.71, 14.53, 31.79], [6.65, 12.29, 29.93], [1.98, 16.6, 28.36], [2.06, 3.88, 48.6], [4.34, 7.96, 47.13], [3.32, 6.02, 45.31], [1.82, 8.05, 43.69], [4.58, 8.17, 41.93], [3.08, 5.94, 40.25], [2.09, 8.16, 38.54], [4.33, 8.08, 36.82], [3.33, 6.03, 35.16], [5.55, 5.97, 33.4], [4.55, 8.16, 31.71], [2.92, 6.14, 29.93], [5.79, 10.26, 28.35], [5.82, 6.0, 48.6], [0.58, 10.09, 47.13], [7.08, 8.15, 45.31], [5.58, 10.17, 43.69], [0.82, 10.3, 41.93], [6.84, 8.07, 40.25], [5.85, 10.29, 38.54], [0.57, 10.21, 36.82], [7.09, 8.16, 35.16], [1.79, 8.09, 33.4], [0.71, 10.26, 31.78], [6.68, 8.17, 29.84], [1.62, 12.37, 28.57], [2.06, 20.89, 48.6], [4.34, 3.71, 47.13], [3.32, 1.77, 45.31], [1.82, 3.79, 43.69], [4.58, 3.92, 41.93], [3.08, 1.69, 40.25], [2.09, 3.91, 38.54], [4.33, 3.83, 36.82], [3.33, 1.77, 35.16], [5.55, 1.71, 33.4], [4.53, 3.89, 31.76], [2.89, 1.66, 29.98], [5.77, 6.0, 28.37], [5.82, 1.75, 48.6], [0.58, 5.84, 47.13], [7.08, 3.89, 45.31], [5.58, 5.92, 43.69], [0.82, 6.04, 41.93], [6.84, 3.81, 40.25], [5.85, 6.04, 38.54], [0.57, 5.96, 36.82], [7.09, 3.9, 35.16], [1.79, 3.84, 33.4], [0.82, 6.04, 31.75], [6.63, 3.88, 30.0], [2.03, 8.22, 28.36], [2.06, 16.64, 48.6], [4.34, 20.72, 47.13], [3.32, 18.78, 45.31], [1.82, 20.81, 43.69], [4.58, 20.93, 41.93], [3.08, 18.7, 40.25], [2.09, 20.92, 38.54], [4.33, 20.84, 36.82], [3.33, 18.79, 35.16], [5.55, 18.73, 33.4], [4.56, 20.88, 31.76], [2.9, 18.75, 29.87], [5.89, 1.76, 28.5], [5.82, 18.76, 48.6], [0.58, 1.58, 47.13], [7.08, 20.91, 45.31], [5.58, 1.67, 43.69], [0.82, 1.79, 41.93], [6.84, 20.83, 40.25], [5.85, 1.78, 38.54], [0.57, 1.7, 36.82], [7.09, 20.92, 35.16], [1.79, 20.85, 33.4], [0.79, 1.79, 31.78], [6.79, 20.86, 29.95], [2.04, 3.88, 28.54], [5.82, 14.51, 48.6], [0.58, 18.6, 47.13], [7.08, 16.65, 45.31], [5.58, 18.68, 43.69], [0.82, 18.8, 41.93], [6.84, 16.57, 40.25], [5.85, 18.8, 38.54], [0.57, 18.72, 36.82], [7.09, 16.66, 35.16], [1.79, 16.6, 33.4], [0.8, 18.75, 31.73], [6.6, 16.75, 29.88], [1.89, 20.88, 28.46]], "largest_force_eV_per_A": 0.053}, "notes_on_the_results": {"warnings": ["MgSc₂S₄'s bare levels, and so the dipole, are those of its partly filled plane, and may be far from a real surface's. So may the line-up, where the crystals hardly bond.", "The slab of Ge₄As₂Te₇ carries a field, by which its levels are put 0.13 eV lower at the interface than in its middle. The values are less sure for that.", "Spin–orbit coupling may close or invert Ge₄As₂Te₇'s gap, so its edges may be out by a few tenths of an eV.", "The joined cell has rearranged, moving an atom of S in MgSc₂S₄ by 1.6 Å, and another search could end elsewhere.", "Alone, the slab of MgSc₂S₄ has rearranged, moving an atom of S by 1.5 Å, much as in the joined cell. Its bare levels are that slab's, and the work is measured against it.", "The comparison with measurements had no search of the whole zone, and took every spin–orbit shift from r²SCAN, so it doesn't test how the edges of Ge₄As₂Te₇ are found here."]}, "run_times": ["structure search with the learned potential PET-MAD and D3 (270 atoms): 966 s on 16 vCPUs (AMD EPYC).", "r²SCAN+rVV10 potentials and edges of a bulk crystal in our DFT code, 2 runs (13 to 14 atoms): 8 to 10 s each on 16 vCPUs (AMD EPYC).", "HSE06 band edges of a bulk crystal in our DFT code, 2 runs (13 to 14 atoms): 12 to 43 s each on 16 vCPUs (AMD EPYC).", "r²SCAN+rVV10 relaxation of a slab in our DFT code, 3 runs (130 to 270 atoms): 107 to 1,032 s each on 16 vCPUs (AMD EPYC, Intel Xeon).", "r²SCAN+rVV10 single point of a slab in our DFT code (270 atoms): 595 s on 60 vCPUs (Intel Xeon).", "r²SCAN+rVV10 single point of a slab in our DFT code, 2 runs (130 to 140 atoms): 114 to 124 s each on 16 vCPUs (AMD EPYC, Intel Xeon).", "HSE06 band edges of MgSc₂S₄, at listed points and over the zone, in our DFT code (14 atoms): 20 s on 16 vCPUs (Intel Xeon).", "HSE06 band edges of Ge₄As₂Te₇, at listed points and over the zone, in our DFT code (13 atoms): 103 s on 16 vCPUs (AMD EPYC).", "HSE06 band edges of Ge₄As₂Te₇ over the zone, without and with spin–orbit coupling, each started from r²SCAN, in our DFT code (13 atoms): 436 s on 16 vCPUs (Intel Xeon)."]}